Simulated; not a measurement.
{"formula": "Fr2TlGdF6", "space_group": "Fm-3m", "property": "magnetic ground state among collinear orders", "method": {"name": "r²SCAN", "program": "dft", "known_error": "On compounds whose moments are Gd's in our tests, it told rightly whether a magnet has a net moment or is an antiferromagnet in 74 of 88, and gave a net moment to 14 of the 68 antiferromagnets."}, "notes": ["The moments are spins alone, and a site's is that within a sphere whose radius is about 0.4 of its atom's shortest bond.", "The values with spin–orbit coupling rest on a further run, with no atom moved and the spins started along c. All the others leave it out.", "Nearly all the compounds of Fr from which the hull is built are copies of like elements' compounds, so a missing competing phase is likelier than usual.", "Without spin–orbit coupling, the gap in r²SCAN of a halide of Tl or Pb is typically about 10% too narrow.", "With spin–orbit coupling a gap in r²SCAN is usually too narrow, so it needn't be nearer the real one than the gap without."], "caution": "Some of these results are doubtful; see the notes after them.", "values": {"magnetic_order": "ferromagnetic", "kind_of_order_is_decided_in_this_method": false, "net_moment_μB_per_formula_unit": 7.0, "magnetisation_T": 0.35, "site_moments_μB": {"Gd": 6.83}, "with_spin_orbit": {"sizes_of_spin_moments_μB": {"Gd": 6.8}, "net_spin_moment_μB_per_formula_unit": 6.97}, "without_it_on_the_same_k_points": {"sizes_of_spin_moments_μB": {"Gd": 6.83}, "net_spin_moment_μB_per_formula_unit": 7.0}, "list_of_orders": [{"order": "parallel spins", "energy_meV_per_magnetic_atom": 0}, {"order": "spins opposed in half of the Gd–Gd pairs at 6.91 Å", "energy_meV_per_magnetic_atom": 0.0}, {"order": "spins opposed in 2/3 of the Gd–Gd pairs at 6.91 Å", "energy_meV_per_magnetic_atom": 0.2}]}, "structure": {"cell": {"a": 9.773}, "sites": [["Fr", "8c", 0.25, 0.25, 0.25], ["Tl", "4a", 0, 0, 0], ["Gd", "4b", 0.5, 0.5, 0.5], ["F", "24e", 0.2737, 0, 0]], "relaxed_in": "r²SCAN", "starting_structure": "a guess, made by putting other elements into another crystal's structure, with its cell estimated from like compounds, by learned potentials and a fit to DFT's volumes"}, "ground_state": {"method": "r²SCAN", "program": "dft", "energy_above_hull_meV_per_atom": 4}, "notes_on_the_results": {"notes": ["By their coarse meshes of k-points, the list's energies can be several meV off.", "The lowest orders that were compared lie within 1 meV per magnetic atom of each other, so in this method the crystal would order only below about 10 K, if at all, unless other pairs of spins couple more strongly.", "The magnetic order is undecided, since the lowest states are too close to rank with confidence. One of them has opposed spins and no net moment, and the values are for another.", "This is the lowest state found from three collinear starts. The list's distances and energies, per Gd, are from rougher runs with fewer k-points, on the structure relaxed from parallel spins. With the full k-points, and relaxed only where that promised a gain, the best other state lies within 0.1 meV per Gd of it. The gap depends on the order: in r²SCAN and on the same k-points, another state, with opposed spins and no net moment, has a gap that is 0.07 eV wider."]}}